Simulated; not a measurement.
{"series": "Adsorption of the monoaminosilanes on bare amorphous InGaZnO₄", "what_changes": "the amino group", "about": "These values are gathered from the members' own records, and the series may have further members that aren't given here. A pair of members is compared in the methods that have both. The methods disagree on it if two put it in opposite orders, each by more than any stated margin, and it's otherwise too close to tell if one is within that margin. Signs are counted likewise. A percentage is null where the mean size is within the margin. Agreement between methods doesn't show that they're right.", "quantities": [{"quantity": "adsorption energy, in eV", "methods_and_checks": ["Plane-wave PAW DFT, with one adsorbate in a periodic slab's cell. A learned potential proposed the poses, r²SCAN+rVV10 relaxed the best, and the other functionals took its lowest structure, which they relaxed again on metals and left as it was elsewhere, so another form may be lower in them. Each value is for the lowest structure found in which the adsorbate stays whole, counted from the clean slab and the free adsorbate, and is negative for binding. A member that reacted in every start, or in effect in its lowest structure, is missing. Reactions weren't searched for and no barrier was calculated, so a member with no remark on a lower product may be only metastable too. Members can also differ in their cell, as each one's coverage shows, and unlike surfaces in their slab's thickness and in how fully they're ended."], "members": [{"member": "SiH3(NMe2)", "note": "0.9 per nm²; Si bonded to the surface's O at 1.80 Å; the search also met a lower product of a reaction, at -3.24 eV in r²SCAN+rVV10; its class is unchecked against measurements", "r²SCAN+rVV10": -2.23, "rev-vdW-DF2": -1.85, "RPBE-D3": -1.78, "HSE06-D3": -2.17, "ωB97M-V": -2.21}, {"member": "SiH3(NiPr2)", "note": "0.9 per nm²; Si bonded to the surface's O at 1.67 Å, with 1 Si–H bond much stretched, with 2 In–O bonds of the slab opened; the search also met a lower product of a reaction, at -3.06 eV in r²SCAN+rVV10; its class is unchecked against measurements; its own record has a doubt", "r²SCAN+rVV10": -1.79, "rev-vdW-DF2": -1.39, "RPBE-D3": -1.37, "HSE06-D3": -1.81, "ωB97M-V": -1.72}, {"member": "SiH3(NSi2H6)", "note": "0.9 per nm²; Si bonded to the surface's O at 1.79 Å; the search also met a lower product of a reaction, at -3.01 eV in r²SCAN+rVV10; its class is unchecked against measurements", "r²SCAN+rVV10": -1.9, "rev-vdW-DF2": -1.5, "RPBE-D3": -1.47, "HSE06-D3": -2.01, "ωB97M-V": -1.91}], "agreement": {"margin": 0.05, "all methods": {"on_each_member's_sign": {"agree": 3, "disagree": 0}, "on_each_pair's_order": {"agree": 3, "disagree": 0}}, "rev-vdW-DF2 against r²SCAN+rVV10": {"on_each_member's_sign": {"agree": 3, "disagree": 0}, "on_each_pair's_order": {"agree": 3, "disagree": 0}, "mean_difference": 0.393, "mean_absolute_difference_as_percent_of_the_mean_size": 19.9, "mean_absolute_difference_in_changes_between_members_as_percent_of_their_mean_size": 4.5}, "RPBE-D3 against r²SCAN+rVV10": {"on_each_member's_sign": {"agree": 3, "disagree": 0}, "on_each_pair's_order": {"agree": 3, "disagree": 0}, "mean_difference": 0.433, "mean_absolute_difference_as_percent_of_the_mean_size": 22.0, "mean_absolute_difference_in_changes_between_members_as_percent_of_their_mean_size": 6.8}, "HSE06-D3 against r²SCAN+rVV10": {"on_each_member's_sign": {"agree": 3, "disagree": 0}, "on_each_pair's_order": {"agree": 3, "disagree": 0}, "mean_difference": -0.0233, "mean_absolute_difference_as_percent_of_the_mean_size": 3.2, "mean_absolute_difference_in_changes_between_members_as_percent_of_their_mean_size": 38.6}, "ωB97M-V against r²SCAN+rVV10": {"on_each_member's_sign": {"agree": 3, "disagree": 0}, "on_each_pair's_order": {"agree": 3, "disagree": 0}, "mean_difference": 0.0267, "mean_absolute_difference_as_percent_of_the_mean_size": 1.7, "mean_absolute_difference_in_changes_between_members_as_percent_of_their_mean_size": 18.2}}}]}